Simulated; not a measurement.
{"title": "Diffusion of Ar through Co, as an interstitial", "series": ["Ar in elemental metals, between the sites", "Light impurities in Co, between the sites"], "method": "Plane-wave PAW DFT in VASP 6.6.1, in a neutral periodic cell of the ideal crystal, of fixed size, with no spin–orbit coupling. The crystal is treated as wholly ferromagnetic, even above its Curie point, and RPBE leads since r²SCAN overstates such metals' magnetism. No other magnetic order was tried. The learned potentials PET-OMat-S 1.0 and PET-MAD-S 1.6 proposed structures and shaped the optimiser's steps, and give none of the values. RPBE relaxed them with quicker settings: a coarse 3×3×2 k-mesh, a smearing of 0.2 eV, a cutoff of 400 eV, and softer PAW datasets, some with fewer semicore shells. Those also gave the guest's force constants, by central differences with the host held still. Its final energies are single points at 500 eV, with the recommended or harder datasets, on a 6×6×5 mesh in the coarse mesh's density (Harris's energy), extrapolated from a smearing of 0.1 eV to none. For those each structure was given any symmetry that it had within 0.1 Å, and stretched to those datasets' lattice, which was relaxed at 800 eV. r²SCAN and PBEsol gave single points at those structures on the coarse mesh, stretched to each one's own lattice, and take RPBE's correction for the mesh and its force constants. Each relaxed its own gases and elements.", "search": "Between them the potentials found 14 forms and tried 100 paths. RPBE's runs on those that could matter numbered 25 for single points, 2 for relaxations and 9 for searches for saddles. Each new saddle that converged was followed down to its ends. Twenty random cases were searched again, harder and from another seed but with the same potentials. They gave no path that was over 0.02 eV (1%) lower. The guest may push out a host atom that stays near, but the crystal has no other defect. In a real film, grain boundaries are often much faster than the lattice.", "definitions": "A migration barrier is the highest saddle of the lowest path found on which the guest can travel without end in those directions, over its lowest form. Directions are on the conventional cell's three axes. The diffusivity is a lone interstitial's, from harmonic transition-state theory for each hop found, summed over the crystal's network of them. It counts only the guest's own vibrations, and leaves out the host's, tunnelling, recrossing, expansion, melting and changes of phase. The theory fails where a barrier is under a few kT, and an error of 0.1 eV is 0.75 decades at 400 °C. The activation energy and D₀ are those of the tangent to ln D against 1/kT. The permeability is the interstitials' steady flux times a film's thickness, with 1 bar of each named gas on one side and no guest on the other. It assumes a dilute solution, surfaces in equilibrium with the gases, and that no compound of the guest forms, so under a reactive gas it's only a coefficient, to be scaled down to the guest's real activity. A relaxation volume is the defect's swelling of the crystal at a fixed shape: the rise in the cell's pressure times its volume, over the bulk modulus for an even scaling of the perfect crystal. A free crystal's can differ much where the crystal is anisotropic or its atoms shift under pressure, and a small one even in sign. The strain energy is roughly what the even swelling would release, and hasn't been taken off.", "known_errors": "We found no sound measurement for this sort of guest and host, so these values are unchecked. In tests, a still finer mesh moved barriers by up to 0.04 eV (3%) in eight cases, harder datasets at 600 eV by up to 0.01 eV (1%) in six, and a self-consistent density by as much in five. The fine mesh's own correction can be 0.2 eV (about 10%), so the path that the coarse one chose may not be quite the lowest. The cell's size wasn't tested. Relaxation volumes come from the coarse mesh, and were up to 12% off for five interstitials, and probably about 20% for copper's vacancy, though one doubtful test gave 50%. A hop that seemed to lie well under the highest had only one single point, which can miss its top.", "doubts": ["Some of these results are doubtful; see the notes after them."], "host": {"name": "Co", "structure": "hexagonal close-packed", "space_group": "P6_3/mmc (194)", "RPBE lattice constants, Å": [2.516, 2.516, 4.067], "RPBE bulk modulus, under a uniform stretch with no relaxation, GPa": 189, "supercell": "96 sites, about 10 Å or more from their images", "moment, μB per atom": {"RPBE": 1.67, "r²SCAN": 1.8, "PBEsol": 1.56}}, "traps": "In RPBE, a vacancy binds this guest by 5.12 eV. With vacancies in equilibrium, RPBE has only about 10^-26 of the guests as interstitials at 400 °C. So a measured diffusivity would be that much lower, unless the guest moves faster with vacancies, which wasn't calculated. Such traps lower the effective diffusivity, but not the steady permeation by interstitials.", "values": {"migration barrier in all three dimensions, eV": {"static": {"RPBE": 0.28, "r²SCAN": 0.39, "PBEsol": 0.35}, "with zero-point energies": {"RPBE": 0.26, "r²SCAN": 0.38, "PBEsol": 0.33}}, "agreement": "RPBE, r²SCAN and PBEsol put the lowest static barrier from 0.27 to 0.38 eV, a spread of 39% of RPBE's value. Only RPBE is at its own minimum and saddle, which may explain part of that.", "diffusivity in the fastest direction": {"direction, in RPBE at 400 °C": "within the (0 0 1) plane", "log₁₀ D, with D in m²/s": {"100 °C": {"RPBE": -10.3, "r²SCAN": -11.7, "PBEsol": -10.1}, "400 °C": {"RPBE": -8.6, "r²SCAN": -9.4, "PBEsol": -8.5}, "800 °C": {"RPBE": -7.8, "r²SCAN": -8.4, "PBEsol": -7.8}}, "activation energy at 400 °C, eV": {"RPBE": 0.27, "r²SCAN": 0.38, "PBEsol": 0.26}, "log₁₀ D₀ at 400 °C, with D₀ in m²/s": {"RPBE": -6.6, "r²SCAN": -6.6, "PBEsol": -6.6}}, "diffusivity in the slowest direction": {"direction, in RPBE at 400 °C": "along [0 0 1]", "log₁₀ D, with D in m²/s": {"100 °C": {"RPBE": -10.6, "r²SCAN": -12.3, "PBEsol": -11.5}, "400 °C": {"RPBE": -9.0, "r²SCAN": -9.9, "PBEsol": -9.4}, "800 °C": {"RPBE": -8.3, "r²SCAN": -8.8, "PBEsol": -8.5}}, "activation energy at 400 °C, eV": {"RPBE": 0.27, "r²SCAN": 0.39, "PBEsol": 0.34}, "log₁₀ D₀ at 400 °C, with D₀ in m²/s": {"RPBE": -7.0, "r²SCAN": -7.0, "PBEsol": -6.9}}, "log₁₀ of the permeability in the fastest direction, in atoms m⁻¹ s⁻¹": {"under Ar": {"100 °C": {"RPBE": -141.0, "r²SCAN": -139.6, "PBEsol": -142.0}, "400 °C": {"RPBE": -71.2, "r²SCAN": -70.4, "PBEsol": -71.8}, "800 °C": {"RPBE": -38.9, "r²SCAN": -38.4, "PBEsol": -39.2}}}}, "the lowest form, in RPBE": {"form": "The guest lies 1.53 Å from the nearest site, which is one of Co.", "guest's nearest atoms' distances, Å": {"Co": [2.09, 2.09, 2.09, 2.1, 2.64]}, "guest's Bader charge, e": -0.28, "guest's Bader volume, Å³": 12.1, "guest's moment, μB": 0.08, "change in the cell's moment, μB": -0.4, "quanta of the guest's vibrations, meV": [38, 39, 39], "relaxation volume, Å³": 28.3, "strain energy of the fixed cell, eV": 0.44, "atoms around the guest (x y z from it, Å)": "Co 1.69 -0.98 0.75; Co -1.69 -0.98 0.75; Co 0.00 1.95 0.75; Co 0.00 0.00 -2.10; Co 0.00 0.00 2.64; Co 2.54 -0.01 -1.56; Co -2.54 -0.01 -1.56; Co -1.26 2.20 -1.56; Co 1.26 2.20 -1.56; Co 1.27 -2.19 -1.56; Co -1.27 -2.19 -1.56; Co 2.55 1.47 0.50; Co -2.55 1.47 0.50; Co 0.00 -2.94 0.50"}, "the highest saddle for travel in all three dimensions, in RPBE": {"on a hop in which": "the guest moves 0.96 Å", "form": "The guest lies 1.44 Å from the nearest site, which is one of Co.", "guest's nearest atoms' distances, Å": {"Co": [2.08, 2.08, 2.08, 2.36, 2.53, 2.53, 2.54]}, "guest's Bader charge, e": -0.34, "guest's Bader volume, Å³": 12.2, "guest's moment, μB": 0.08, "change in the cell's moment, μB": -0.4, "quanta of the guest's vibrations across the path, meV": [40, 41], "relaxation volume, Å³": 28.1, "strain energy of the fixed cell, eV": 0.43, "atoms around the guest (x y z from it, Å)": "Co 0.00 0.84 -1.91; Co 1.73 -0.27 1.12; Co -1.73 -0.27 1.12; Co 0.00 2.20 0.84; Co 1.34 -1.63 -1.39; Co -1.34 -1.63 -1.39; Co 0.00 -2.41 0.81; Co 0.00 0.60 2.86; Co 2.54 0.61 -1.32; Co -2.54 0.61 -1.32; Co 2.53 2.06 0.73; Co -2.53 2.06 0.73; Co -1.28 2.81 -1.29; Co 1.28 2.81 -1.29"}, "path": {"about": "These hops can be repeated without end, with any steps between forms that differ by under 0.35 Å, which are taken to have no barrier and aren't listed. Energies here are RPBE's with the quicker settings, which can be 0.1 eV or more off, over form A, which is the lowest. A form with no energy wasn't fully relaxed in DFT, and its shape may be a learned potential's.", "forms": {"A": {"energy, eV": 0.0, "form": "The guest lies 1.53 Å from the nearest site, which is one of Co.", "guest's nearest atoms' distances, Å": {"Co": [2.09, 2.09, 2.09, 2.1, 2.64]}}, "B": {"energy, eV": null, "form": "The guest lies 1.41 Å from the nearest site, which is one of Co. Site with no atom of its own within 0.7 Å: Co (1.4 Å from the guest). An atom of Co (2.1 Å from the guest) lies off the sites, or shares one.", "guest's nearest atoms' distances, Å": {"Co": [2.11, 2.11, 2.12, 2.34, 2.35, 2.42, 2.54]}}}, "hops": [{"from": "A", "to": "B", "in which": "the guest moves 0.96 Å", "top, eV": 0.26}, {"from": "B", "to": "A", "in which": "the guest moves 0.96 Å", "top, eV": 0.26}]}, "notes_on_the_results": {"doubts": ["The fixed cell holds 0.44 eV of strain with the lowest interstitial, and in a larger one its energy would probably be lower by half of that or more.", "The fixed cell holds 0.43 eV of strain with the highest saddle, and in a larger one its energy would probably be lower by half of that or more."]}, "run_times": ["a perfect crystal, relaxed in r²SCAN in VASP, 2 runs (2 atoms): 189 to 415 s each on 32 vCPUs (AMD EPYC).", "a perfect crystal, relaxed in PBEsol in VASP, 2 runs (2 atoms): 140 to 154 s each on 32 vCPUs (AMD EPYC).", "a perfect crystal, relaxed in RPBE in VASP, 3 runs (2 atoms): 172 to 282 s each on 32 vCPUs (AMD EPYC).", "a reference gas, relaxed in r²SCAN in VASP, with its vibrations (1 atoms): 55 s on 16 vCPUs (AMD EPYC).", "a reference gas, relaxed in PBEsol in VASP, with its vibrations (1 atoms): 25 s on 16 vCPUs (Intel Xeon).", "a reference gas, relaxed in RPBE in VASP, with its vibrations (1 atoms): 31 s on 16 vCPUs (AMD EPYC).", "single points in RPBE in VASP, with Bader charges by critic2, and RPBE's levels on the fine mesh, 5 runs (96 to 97 atoms): 5,116 to 12,367 s each on 32 vCPUs (AMD EPYC, Intel Xeon).", "a r²SCAN single point in VASP, on the coarse mesh, 5 runs (96 to 97 atoms): 3,938 to 9,079 s each on 16 vCPUs (AMD EPYC, Intel Xeon).", "a PBEsol single point in VASP, on the coarse mesh, 5 runs (96 to 97 atoms): 3,318 to 4,482 s each on 16 vCPUs (Intel Xeon).", "a search for forms and paths with the learned potential PET-OMat-S 1.0, which only proposes structures (97 atoms): 287 s on 8 vCPUs (Intel Xeon).", "a search for forms and paths with the learned potential PET-MAD-S 1.6, which only proposes structures (97 atoms): 458 s on 8 vCPUs (Intel Xeon).", "the choice of the next runs, with any further paths from the learned potential PET-OMat-S 1.0, 12 runs: 2 to 45 s each on 4 vCPUs (AMD EPYC, Intel Xeon).", "a RPBE single point in VASP, to screen a proposed structure, 25 runs (97 atoms): 1,837 to 3,374 s each on 16 vCPUs (AMD EPYC, Intel Xeon).", "a RPBE relaxation in VASP, with the guest's force constants, 2 runs (97 atoms): 8,298 to 10,089 s each on 32 vCPUs (Intel Xeon).", "a RPBE search for a saddle in VASP, with the guest's force constants and a descent to its ends, 7 runs (97 atoms): 9,796 to 23,387 s each on 32 vCPUs (AMD EPYC).", "a RPBE search for a saddle in VASP, from an elastic band, with the guest's force constants and a descent to its ends, 2 runs (97 atoms): 21,301 to 28,733 s each on 32 vCPUs (AMD EPYC)."]}